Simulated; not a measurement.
{"formula": "Ra2P7I", "space_group": "P2_1/m", "property": "orbital make-up of the electronic states", "method": {"name": "r²SCAN+rVV10, with Löwdin's projections of the states", "program": "our DFT code", "known_error": "In our tests on 61 crystals, our DFT code and VASP agreed within 0.05 eV on a centre and 1 point on a share nine times in ten, but another choice of orbitals often changes a share by 10 to 60% of itself, and typically moves a centre by 0.1 eV, or by 0.3 for an early metal's d and 0.7 for a metal's p."}, "notes": ["Our DFT code projects the states on free atoms' orbitals, made orthogonal by Löwdin's method, and our own script averages over energy, so counts and shares are approximate.", "A shell's centre is the mean energy of the middle 80% of its filled states, over all its element's atoms, and its marks are the means around their 10% and 90% points. Its count includes its share of the bonds, so a formally empty shell has one too.", "Energies are from the valence-band top, and states are counted down to −17 eV. A shell may have gaps between its marks, so its centre is a mean and needn't be a level. Weight in a distant band can pull a mark far out, and the centre too.", "The shares of the highest filled and the lowest empty state are means over any states that are degenerate with them. Those within 0.3 eV can differ, since a flatter band nearby can outweigh that state.", "The rest of the states lies in shells that aren't named, such as most elements' outer s, or in no orbital, as between the atoms. Most metals' empty p shells aren't projected on, so their neighbours' counts and shares take in part of that weight.", "The empty d shell of Ra is projected on for the shares, and not for the counts.", "The d shell of Ra is wide enough to take in part of the neighbours' states, so its weight in the filled states can be too high.", "These states are calculated without spin–orbit coupling, which would split I 5p.", "The remaining notes are on the crystal's structure and ground state.", "Nearly all the compounds of Ra from which the hull is built are copies of like elements' compounds, so a missing competing phase is likelier than usual.", "The gap in r²SCAN+rVV10 is typically 20 to 30% too narrow, by our tests."], "caution": "The crystal's structure or ground state is in some doubt; see the notes after the results.", "structure": {"cell": {"a": 6.49, "b": 7.051, "c": 12.312, "beta": 96.19}, "sites": [["Ra", "2e", 0.0746, 0.25, 0.3633], ["Ra", "2e", 0.2992, 0.25, 0.9519], ["P", "2e", 0.5039, 0.25, 0.5543], ["P", "2e", 0.8332, 0.25, 0.7748], ["P", "2e", 0.834, 0.25, 0.597], ["P", "4f", 0.3677, 0.5091, 0.2011], ["P", "4f", 0.3703, 0.0845, 0.6852], ["I", "2e", 0.8391, 0.25, 0.0879]], "relaxed_in": "r²SCAN+rVV10", "starting_structure": "a guess, made by putting other elements into another crystal's structure, with its cell estimated from like compounds, by learned potentials and a fit to DFT's volumes"}, "values": {"filled_shells": {"P 3p": {"electrons_per_atom": 3.6, "centre_eV": null, "lower_mark_eV": null, "upper_mark_eV": -0.5}, "I 5p": {"electrons_per_atom": 5.7, "centre_eV": -2.75, "lower_mark_eV": -3.6, "upper_mark_eV": -1.8}}, "shares_within_0.3_eV_of_the_valence_band_top_percent": {"P 3p": 86, "Ra 6d": 6, "I 5p": 3, "the rest": 5}, "shares_within_0.3_eV_of_the_conduction_band_bottom_percent": {"P 3p": 53, "Ra 6d": 26, "I 5p": 1, "the rest": 20}, "shares_of_the_highest_filled_state_percent": {"P 3p": 92, "Ra 6d": 2, "I 5p": 1, "the rest": 5}, "shares_of_the_lowest_empty_state_percent": {"P 3p": 61, "Ra 6d": 21, "I 5p": 1, "the rest": 17}}, "ground_state": {"method": "r²SCAN+rVV10", "program": "our DFT code", "energy_above_hull_meV_per_atom": 0, "magnetic_order": "none"}, "notes_on_the_results": {"notes": ["Part of P 3p lies far down, among the s bands, which pull its lower mark down to −9.3 eV, and can pull its centre too, which comes out at −3.09 eV, so neither is given as a value.", "The remaining notes are on the crystal's structure and ground state.", "The crystal's relaxation moved far from the starting structure."]}, "run_times": {"this_property": ["Our DFT code, r²SCAN+rVV10 single point with density of states, 2 runs (20 atoms, 48 k-points, 360-point k-mesh for the density of states): 44 s to 2.2 min each on 16 vCPUs.", "Of these, the runs added for the analysis of the shells (methods run: r²SCAN+rVV10) used 12 vCPU-minutes.", "Of these, the runs added for the analysis of the band edges (methods run: r²SCAN+rVV10) used 36 vCPU-minutes.", "A calculation may also rest on runs that weren't added for it."]}}